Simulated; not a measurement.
{"series": "He in conducting borides, oxides and phosphides, at vacancies", "what_changes": "the host", "about": "These values are gathered from the members' own records, and the series may have further members that aren't given here. A pair of members is compared in the methods that have both. The methods disagree on it if two put it in opposite orders, each by more than any stated margin, and it's otherwise too close to tell if one is within that margin. Signs are counted likewise. A percentage is null where the mean size is within the margin. Agreement between methods doesn't show that they're right.", "quantities": [{"quantity": "the static solution energy from the guest's element, with the removed atom going to its own pure element, in eV", "methods_and_checks": ["The guest's element is taken as He gas. Calculated in VASP, in an ideal crystal, at r²SCAN's structures, which began from learned potentials' searches. The other methods are single points. We found no sound measurement for this sort of guest and host, so these values are unchecked."], "members": [{"member": "RuO₂ (O site)", "note": "Its own record lists a doubt.", "r²SCAN": 4.67, "r²SCAN+rVV10": 4.85, "PBEsol": 4.87, "RPBE": 4.19}, {"member": "RuO₂ (Ru site)", "note": "Its own record lists a doubt.", "r²SCAN": 4.44, "r²SCAN+rVV10": 4.57, "PBEsol": 3.67, "RPBE": 3.1}, {"member": "IrO₂ (Ir site)", "r²SCAN": 4.91, "r²SCAN+rVV10": 5.0, "PBEsol": 4.04, "RPBE": 3.44}, {"member": "IrO₂ (O site)", "r²SCAN": 5.49, "r²SCAN+rVV10": 5.57, "PBEsol": 5.35, "RPBE": 4.91}], "agreement": {"margin": 0.03, "all methods": {"on_each_member's_sign": {"agree": 4, "disagree": 0}, "on_each_pair's_order": {"agree": 5, "disagree": 1}}, "r²SCAN+rVV10 against r²SCAN": {"on_each_member's_sign": {"agree": 4, "disagree": 0}, "on_each_pair's_order": {"agree": 6, "disagree": 0}, "mean_difference": 0.12, "mean_absolute_difference_as_percent_of_the_mean_size": 2.5, "mean_absolute_difference_in_changes_between_members_as_percent_of_their_mean_size": 10.0}, "PBEsol against r²SCAN": {"on_each_member's_sign": {"agree": 4, "disagree": 0}, "on_each_pair's_order": {"agree": 5, "disagree": 1}, "mean_difference": -0.395, "mean_absolute_difference_as_percent_of_the_mean_size": 10.1, "mean_absolute_difference_in_changes_between_members_as_percent_of_their_mean_size": 113.3}, "RPBE against r²SCAN": {"on_each_member's_sign": {"agree": 4, "disagree": 0}, "on_each_pair's_order": {"agree": 5, "disagree": 1}, "mean_difference": -0.968, "mean_absolute_difference_as_percent_of_the_mean_size": 19.8, "mean_absolute_difference_in_changes_between_members_as_percent_of_their_mean_size": 110.0}}}, {"quantity": "the static binding energy of an interstitial guest to the vacancy, positive where they attract, in eV", "methods_and_checks": ["Calculated in VASP, in an ideal crystal, at r²SCAN's structures, which began from learned potentials' searches. The other methods are single points. We found no sound measurement for this sort of guest and host, so these values are unchecked."], "members": [{"member": "RuO₂ (O site)", "note": "Its own record lists a doubt.", "r²SCAN": 1.48, "r²SCAN+rVV10": 1.41, "PBEsol": 1.15, "RPBE": 1.32}, {"member": "RuO₂ (Ru site)", "note": "Its own record lists a doubt.", "r²SCAN": 1.53, "r²SCAN+rVV10": 1.51, "PBEsol": 1.49, "RPBE": 1.56}, {"member": "IrO₂ (Ir site)", "r²SCAN": 1.04, "r²SCAN+rVV10": 1.0, "PBEsol": 1.02, "RPBE": 1.1}, {"member": "IrO₂ (O site)", "r²SCAN": 0.17, "r²SCAN+rVV10": 0.14, "PBEsol": 0.16, "RPBE": 0.25}], "agreement": {"margin": 0.03, "all methods": {"on_each_member's_sign": {"agree": 4, "disagree": 0}, "on_each_pair's_order": {"agree": 6, "disagree": 0}}, "r²SCAN+rVV10 against r²SCAN": {"on_each_member's_sign": {"agree": 4, "disagree": 0}, "on_each_pair's_order": {"agree": 6, "disagree": 0}, "mean_difference": -0.04, "mean_absolute_difference_as_percent_of_the_mean_size": 3.8, "mean_absolute_difference_in_changes_between_members_as_percent_of_their_mean_size": 3.5}, "PBEsol against r²SCAN": {"on_each_member's_sign": {"agree": 4, "disagree": 0}, "on_each_pair's_order": {"agree": 6, "disagree": 0}, "mean_difference": -0.1, "mean_absolute_difference_as_percent_of_the_mean_size": 9.5, "mean_absolute_difference_in_changes_between_members_as_percent_of_their_mean_size": 21.7}, "RPBE against r²SCAN": {"on_each_member's_sign": {"agree": 4, "disagree": 0}, "on_each_pair's_order": {"agree": 6, "disagree": 0}, "mean_difference": 0.0025, "mean_absolute_difference_as_percent_of_the_mean_size": 7.8, "mean_absolute_difference_in_changes_between_members_as_percent_of_their_mean_size": 16.6}}}]}